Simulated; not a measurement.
{"formula": "Ba3Al4O9", "space_group": "P-1", "property": "lattice thermal conductivity", "of": {"temperature_K": 300}, "method": {"name": "the phonons' Boltzmann equation with three-phonon, four-phonon and isotope scattering, and wave-like tunnelling between branches, on forces from r²SCAN", "program": "The DFT code, phono3py 4.13 and FourPhonon 1.3, with our own scripts for the force constants", "known_error": "In our test of r²SCAN near 300 K on 44 crystals that are bonded in three dimensions, it lay typically 13% above single crystals' measured values and 50% above polycrystals', and one in ten was off by a factor of 2."}, "notes": ["The crystal is taken as perfectly ordered, and any mixing of its elements on one kind of site, as in a solid solution, would usually lower the conductivity, and greatly if their masses differ widely.", "The conductivity is a mean over directions, for the perfect lattice as it is at 0 K, whether or not that survives to this temperature.", "The force constants were fitted to the forces in 142 randomly displaced supercells, with Born charges found by perturbation theory with r²SCAN.", "The strongest bonds set the cubic forces' share, which says little of a loosely held atom.", "The carriers' medians are weighted by the heat that each mode carries, and that of the free path needn't be the product of the other two. These medians follow whichever modes still carry the heat, so more scattering can raise them.", "Branches are counted from the lowest at each wavevector.", "The phonons' mesh has 175 wavevectors, and a listed mode's share of the heat is that of all its equivalent wavevectors together. The modes nearest Γ also stand for the longer waves that the mesh misses, so their shares, and those of the lowest frequencies, depend on the mesh.", "Tunnelling between branches is in the conductivity, and is left out of the shares of the heat and of the medians.", "An element's sites are numbered in the order in which the structure lists them.", "Wavevectors q are in the reciprocal axes of the conventional cell.", "The remaining notes are on the crystal's structure and ground state.", "The gap in r²SCAN is typically 20 to 30% too narrow, by our tests."], "structure": {"cell": {"a": 6.934, "b": 8.154, "c": 9.764, "alpha": 85.05, "beta": 73.61, "gamma": 73.7}, "sites": [["Ba", "2i", 0.0485, 0.0545, 0.1945], ["Ba", "2i", 0.1764, 0.5607, 0.1523], ["Ba", "2i", 0.3032, 0.2176, 0.4627], ["Al", "2i", 0.2607, 0.7221, 0.433], ["Al", "2i", 0.3338, 0.5581, 0.7323], ["Al", "2i", 0.414, 0.1848, 0.8057], ["Al", "2i", 0.4339, 0.8225, 0.9112], ["O", "2i", 0.0386, 0.7902, 0.371], ["O", "2i", 0.2044, 0.6995, 0.6196], ["O", "2i", 0.2317, 0.382, 0.7913], ["O", "2i", 0.2809, 0.0292, 0.8796], ["O", "2i", 0.2953, 0.6813, 0.8825], ["O", "2i", 0.3101, 0.2308, 0.1939], ["O", "2i", 0.3985, 0.5183, 0.3546], ["O", "2i", 0.4162, 0.7982, 0.0947], ["O", "2i", 0.4236, 0.8656, 0.3731]], "relaxed_in": "r²SCAN", "starting_structure": "a guess, made by putting other elements into another crystal's structure, and relaxing or resizing it with learned potentials"}, "values": {"conductivity_W_per_m_K": 2.6, "conductivity_by_axis_W_per_m_K": {"a": 2.3, "b": 2.6, "c": 2.9}, "principal_conductivities_W_per_m_K": [2.3, 2.5, 3.0], "isotopically_pure_conductivity_W_per_m_K": 2.6, "conductivity_in_100_nm_grains_W_per_m_K": 1.8, "conductivity_by_axis_within_one_100_nm_grain_W_per_m_K": {"a": 1.6, "b": 1.9, "c": 2.1}, "frequency_below_which_heat_is_carried_in_100_nm_grains_cm-1": {"50%": 49, "90%": 326}, "percent_of_heat_by_the_lowest_three_branches_in_100_nm_grains": 59, "lattice_thermal_diffusivity_mm2_per_s": 1.4, "isochoric_heat_capacity_MJ_per_m3_K": 1.91, "heat_carriers": {"median_free_path_nm": 44, "median_speed_km_per_s": 2.4, "median_lifetime_ps": 16, "percent_of_heat_capacity_that_carries_half_the_heat": 0.44}, "frequency_below_which_heat_is_carried_cm-1": {"50%": 40, "90%": 237}, "percent_of_heat_by_frequency_cm-1": {"0 to 50": 66, "50 to 100": 17, "100 to 150": 4, "150 to 200": 2, "200 to 250": 2, "250 to 300": 2, "300 to 350": 2, "350 to 400": 2, "over 400": 4}, "percent_of_heat_by_branch": {"1": 26, "2": 30, "3": 17, "4": 2, "5": 1, "6": 2, "7 to 96": 23}, "modes_that_carry_the_most_heat": [{"branch": 2, "at": "q = (0, 0, 1/5)", "equivalent_wavevectors": 2, "frequency_cm-1": 20, "speed_km_per_s": 2.6, "lifetime_ps": 100, "percent_of_heat": 5.1}, {"branch": 3, "at": "q = (0, 0, 1/5)", "equivalent_wavevectors": 2, "frequency_cm-1": 40, "speed_km_per_s": 5.2, "lifetime_ps": 21, "percent_of_heat": 4.0}, {"branch": 2, "at": "q = (0, 1/5, 0)", "equivalent_wavevectors": 2, "frequency_cm-1": 23, "speed_km_per_s": 2.7, "lifetime_ps": 61, "percent_of_heat": 3.9}, {"branch": 3, "at": "q = (1/7, 0, 0)", "equivalent_wavevectors": 2, "frequency_cm-1": 40, "speed_km_per_s": 4.8, "lifetime_ps": 19, "percent_of_heat": 3.2}, {"branch": 1, "at": "q = (0, 0, 1/5)", "equivalent_wavevectors": 2, "frequency_cm-1": 19, "speed_km_per_s": 2.6, "lifetime_ps": 64, "percent_of_heat": 3.1}, {"branch": 2, "at": "q = (1/7, 0, 0)", "equivalent_wavevectors": 2, "frequency_cm-1": 21, "speed_km_per_s": 2.8, "lifetime_ps": 51, "percent_of_heat": 2.7}, {"branch": 3, "at": "q = (1/7, 0, 1/5)", "equivalent_wavevectors": 2, "frequency_cm-1": 45, "speed_km_per_s": 4.6, "lifetime_ps": 17, "percent_of_heat": 2.5}, {"branch": 2, "at": "q = (1/7, 0, 1/5)", "equivalent_wavevectors": 2, "frequency_cm-1": 25, "speed_km_per_s": 2.7, "lifetime_ps": 42, "percent_of_heat": 2.2}], "heat_capacity_weighted_anharmonic_linewidth_percent_of_frequency": 2.0, "cubic_forces_at_classical_thermal_displacements_percent_of_harmonic": 16, "four_phonon_percent_of_heat_carrying_phonons_scattering": 9, "tunnelling_percent_of_conductivity": 15}, "ground_state": {"method": "r²SCAN", "program": "dft", "energy_above_hull_meV_per_atom": 0, "magnetic_order": "none"}, "notes_on_the_results": {"notes": ["The direction of the lowest principal value lies 6° from the normal to b and c.", "The conductivity would be 9% higher without four-phonon scattering, and unchanged in the relaxation-time approximation.", "Our own correction for the longest sound waves, which phono3py's mesh samples poorly, gives 17% of the conductivity.", "The grains' walls are taken to scatter every phonon. The conductivity in grains includes 0.39 W/(m K) of tunnelling, which was calculated again with the walls' scattering added to the modes' widths. The values by axis within one grain include tunnelling.", "Tunnelling isn't calculated again for the mean values without four-phonon scattering and with one isotope of each element, but is held at 0.39 W/(m K).", "By the fitted force constants, the lowest optical mode at Γ is 55 cm⁻¹, with 70% of its kinetic energy on Ba (31% on Ba3 and 29% on Ba2) and 21% on O; and the lowest mode of the waves that double the cell, at q = (1/2, 0, 0), is 37 cm⁻¹, with 67% of its kinetic energy on Ba (37% on Ba3 and 28% on Ba2), 20% on O and 13% on Al. Under 40 cm⁻¹ the fit can be off by tens of cm⁻¹, and can hide a weak instability. A mode can be low because its atoms are heavy, so these shares needn't show which atom is held most loosely.", "A separate calculation of its harmonic spectrum, by frozen waves, found no imaginary mode at its own wavevectors."]}, "run_times": {"this_property": ["Drawing of randomly displaced supercells: 6 s on 4 vCPUs (Intel Xeon).", "r²SCAN single point, 140 runs: from 8 s (96 atoms, 2 k-points) to 45 s (160 atoms, 4 k-points) on 16 vCPUs (AMD EPYC), summing to 42 min.", "r²SCAN single point, 6 runs (96 atoms, 1 k-point): 17 to 20 s each on 4 vCPUs (AMD EPYC), summing to 1.8 min.", "r²SCAN DFPT permittivity and Born charges with their ground state (32 atoms, 24 k-points, further k-points of its own for the field's response): 42 s on 16 vCPUs (AMD EPYC).", "phono3py and FourPhonon, phonon Boltzmann transport with three-phonon scattering and randomly sampled four-phonon processes, after a fit of force constants to given forces (32 atoms, 175 three-phonon q-points): 29 min on 32 vCPUs (AMD EPYC).", "Together these used 27 vCPU-hours."]}}